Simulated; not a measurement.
{"series": "Local modes of N_O–N_O in monoclinic HfO₂, by charge", "what_changes": "the charge", "about": "These values are gathered from the members' own records, and the series may have further members that aren't given here. A pair of members is compared in the methods that have both. The methods disagree on it if two put it in opposite orders, each by more than any stated margin, and it's otherwise too close to tell if one is within that margin. Signs are counted likewise. A percentage is null where the mean size is within the margin. Agreement between methods doesn't show that they're right.", "quantities": [{"quantity": "the harmonic wavenumber of the highest local vibrational mode of the defect's light atoms and their neighbours, in cm⁻¹", "methods_and_checks": ["Plane-wave PAW DFT in VASP, by finite displacements, in cells of 64 to 224 sites. Each method relaxes the defect itself, on one fixed lattice. A mode counts as local only outside the host's phonon bands, so a defect with none may still vibrate faster than one whose mode lies in a gap between them. Another method's value is for the mode that is highest in r²SCAN, though it may not be that method's own highest. It's r²SCAN's value times their ratio, which may be from a smaller cell or fewer k-points. A small v is a vacancy. For modes of heavier atoms, r²SCAN passed a check against 45 measured lines in semiconductors, with none in an oxide. It found no mode for one. Its harmonic values of the rest were 2.0% off on average and 9% at worst, and its changes between defects in one host were 8% off, with the right sign in 269 of the 270 that were over 3%. HSE06 was about 2% off, and PBEsol and RPBE 3 to 4% too low."], "members": [{"member": "+1", "note": "In r²SCAN it lies 35% above the host's phonon bands. The light atom with the largest share is N (51%), which is nearest to N at 1.37 Å and Hf at 2.11 Å.", "r²SCAN": 1106.0, "HSE06": 1167.0, "PBEsol": 1138.0, "RPBE": 1107.0}, {"member": "+2", "note": "In r²SCAN it lies 75% above the host's phonon bands. The light atom with the largest share is N (50%), which is nearest to N at 1.27 Å and Hf at 2.22 Å. Its spin is undecided.", "r²SCAN": 1439.0, "HSE06": 1512.0, "PBEsol": 1442.0, "RPBE": 1419.0}, {"member": "+3", "note": "In r²SCAN it lies 129% above the host's phonon bands. The light atom with the largest share is N (50%), which is nearest to N at 1.18 Å and Hf at 2.33 Å.", "r²SCAN": 1879.0, "HSE06": 1987.0, "PBEsol": 1825.0, "RPBE": 1815.0}, {"member": "+4", "note": "In r²SCAN it lies 172% above the host's phonon bands. The light atom with the largest share is N (50%), which is nearest to N at 1.12 Å and Hf at 2.55 Å.", "r²SCAN": 2235.0, "HSE06": 2391.0, "PBEsol": 2141.0, "RPBE": 2138.0}], "agreement": {"margin": 10.0, "all methods": {"on_each_member's_sign": {"agree": 4, "disagree": 0}, "on_each_pair's_order": {"agree": 6, "disagree": 0}}, "HSE06 against r²SCAN": {"on_each_member's_sign": {"agree": 4, "disagree": 0}, "on_each_pair's_order": {"agree": 6, "disagree": 0}, "mean_difference": 99.5, "mean_absolute_difference_as_percent_of_the_mean_size": 6.0, "mean_absolute_difference_in_changes_between_members_as_percent_of_their_mean_size": 8.4}, "PBEsol against r²SCAN": {"on_each_member's_sign": {"agree": 4, "disagree": 0}, "on_each_pair's_order": {"agree": 6, "disagree": 0}, "mean_difference": -28.2, "mean_absolute_difference_as_percent_of_the_mean_size": 2.7, "mean_absolute_difference_in_changes_between_members_as_percent_of_their_mean_size": 11.4}, "RPBE against r²SCAN": {"on_each_member's_sign": {"agree": 4, "disagree": 0}, "on_each_pair's_order": {"agree": 6, "disagree": 0}, "mean_difference": -45.0, "mean_absolute_difference_as_percent_of_the_mean_size": 2.7, "mean_absolute_difference_in_changes_between_members_as_percent_of_their_mean_size": 8.8}}}]}